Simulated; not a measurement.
{"material": "P6₃/mmc V₂AlC(0001) on Cmcm Ta₃N₅(110)", "family": "metals on semiconductors and insulators", "design": {"substrate": "Ta3N5", "film": "V2AlC", "fit": 1}, "method": "One abrupt interface between two stoichiometric slabs in vacuum, at 0 K, with the film strained to the substrate. Each crystal was relaxed beforehand in r²SCAN+rVV10 in VASP. The learned potential PET-MAD ranked its faces and endings, and with D3 chose the arrangement, and but for a ferromagnet set the film's thinning and inner displacements and each slab's far face, which DFT holds as they are. r²SCAN+rVV10 in our DFT code (PAW, 480 eV, dipole correction) relaxed up to 6 Å on each side of the interface, and the same atoms of each slab alone, for up to three pairs of endings. The values are those of the pair with the highest work of separation less what its two cuts cost in the potential. Band edges are those of the unstrained bulk crystals in HSE06, plus any spin–orbit shift from r²SCAN in VASP, lined up by the atoms' potentials in each slab's middle, and followed to the interface along any field there.", "check_against_measurements": {"summary": "The barriers were compared with published measurements on 249 pairs, whatever face was measured and with a pair's two barriers related by its measured gap, and were 0.45 eV off for electrons and 0.53 for holes (root mean square), with the largest misses on wide gaps. Their differences between two substrates under one metal beat predicting none, though for electrons only narrowly without the gaps of over 5 eV, but those between two metals on one substrate didn't: they were 0.44 eV off against 0.38, though 70% of those measured at 0.2 eV or more had the right sign. The works were compared with those of 62 pairs, mostly from liquid drops on ceramics or glass and then raised by 28% (the median by which the solid metals' calculated surface energies exceed their liquids' measured surface tensions), and were 0.76 J/m² too high on average, most of all on nitrides, SiC and diamond, and their differences were worse than predicting none (1.04 against 0.54 J/m²). The dipole is unchecked. Where two metals' barriers were calculated to differ by 0.65 eV or more, the measured difference was typically a third of that, so a ranking of metals is the calculation's, and may not hold in real contacts. The 25 electron barriers that were calculated at 0.6 eV or less, with 1.5 eV or more for holes, were 0.5 eV too low on average. About a fifth of the library was added after this comparison: most of its magnets, ordered alloys and semimetals, every crystal of over 24 atoms, and those with Pr, Nd or a noble gas. Eleven electron barriers with those metals, seven of them Cr's, were then 0.77 eV off, or 0.43 without Cr on BN, which was 2.2 eV too low. Three more were stopped unfinished.", "properties": {"electron barrier": {"bar": "missed, with an error in a change of substrate of 0.63 eV, against a bar of 0.40 and 1.31 for predicting no change", "least_change_taken_as_resolved": "0.65 eV"}, "hole barrier": {"bar": "missed, with an error in a change of substrate of 0.80 eV, against a bar of 0.40 and 1.71 for predicting no change", "least_change_taken_as_resolved": "0.8 eV"}}, "failed": {"a barrier's change between two metals on one substrate": "an error of 0.44 eV, against a bar of 0.40 and 0.38 for predicting no change", "work of separation": "an error in a change of 1.04 J/m², against a bar of 0.45 and 0.54 for predicting no change"}}, "known_limit": "Against measurements of liquid metals on crystals with a gap, this method's works of separation did worse than predicting no change. They are those of ideal, clean faces, and can be many times the measured ones, above all on diamond, SiC and nitrides. Our DFT code often warns that a k-mesh, which is shifted off Γ, lacks the crystal's symmetry. For 107 bulk crystals with that warning, the HSE06 gaps were within 0.1 eV of VASP's. Its effect on the slabs is untested.", "warnings": ["Nothing tests whether the two crystals would react, or whether this interface could be grown. Other faces, endings or oxygen contents can give very different values."], "caution": "Some of these results are doubtful; see the notes after them.", "substrate": {"formula": "Ta3N5", "space_group": "Cmcm", "lattice_lengths_A": [3.874, 10.24, 10.272], "face": "(110)", "cells_in_the_ending": 1, "outer_planes_before_relaxing": "N₃, Ta₃ at 0.6 Å, N₂ at 0.9 Å, N₂ at 1.3 Å", "hse06_gap_eV": 2.24, "spin_orbit_coupling_included": true, "bare_ionisation_energy_eV": 6.24, "bare_electron_affinity_eV": 4.01}, "film": {"formula": "V2AlC", "space_group": "P6_3/mmc", "lattice_lengths_A": [2.88, 2.88, 13.097], "face": "(0001)", "cells_in_the_ending": 1, "outer_planes_before_relaxing": "V, C at 1.1 Å, V at 2.3 Å", "bare_work_function_eV": 4.92}, "fit": "8 cells of V₂AlC(0001) on 1 of Ta₃N₅(110), with [11-20] along [1-10], in 56.2 Å² and 176 atoms; the film is strained by +3.0% and −5.0% in the plane and +0.7% along its normal", "values": {"electron_barrier_eV": 0.33, "hole_barrier_eV": 1.91, "work_of_separation_J_per_m2": 3.36, "shortest_distance_across_A": 1.89, "interface_dipole_eV": 0.59}, "standard_errors": {"electron_barrier_eV": 0.2, "hole_barrier_eV": 0.2}, "definitions": {"electron_barrier_eV": "The substrate's conduction edge less the Fermi level.", "hole_barrier_eV": "The Fermi level less the substrate's valence edge.", "work_of_separation_J_per_m2": "The energy to part the interface into two relaxed slabs, with the film still strained.", "shortest_distance_across_A": "The shortest distance between an atom of the substrate and one of the film.", "interface_dipole_eV": "How far joining raises the film's levels against the substrate's, from where a common vacuum level puts them.", "standard_errors": "Rough allowances for tied endings, a field in a slab or charge in r²SCAN's bands. They aren't statistical, and leave out the method's own error."}, "search": ["the learned potential PET-MAD, with D3's dispersion, relaxed 32 placings of 2 pairs of endings, and has a work of separation of 3.84 J/m² for this one", "Ta₃N₅ ends, before relaxing and in one cell of its face, in N₃, Ta₃ at 0.6 Å, N₂ at 0.9 Å, N₂ at 1.3 Å", "V₂AlC ends, before relaxing and in one cell of its face, in V, C at 1.1 Å, V at 2.3 Å"], "other_endings": [], "bonding": "shortest distance across 1.89 Å (V–N, the film's atom first); contacts within 1.17 times their covalent radii and 0.7 Å of both atoms' shortest: V–N 16.0 per nm² at 1.89–2.36 Å, V–Ta 7.1 per nm² at 2.56–2.78 Å", "structure": {"cell_A": [[5.474, 0.0, 0.0], [0.0, 10.272, 0.0], [0.0, 0.0, 50.4]], "symbols": "N N N Ta Ta Ta N N N N Ta Ta Ta N N N N N N Ta Ta Ta N N N N Ta Ta Ta N N N N N N Ta Ta Ta N N N N Ta Ta Ta N N N N N N Ta Ta Ta N N N N Ta Ta Ta N N N N N N Ta Ta Ta N N N N Ta Ta Ta N N N N N N Ta Ta Ta N N N N Ta Ta Ta N N N N N N Ta Ta Ta N N N N Ta Ta Ta N N N Al V C V Al V C V Al V C V Al V C V Al V C V Al V C V Al V C V Al V C V Al V C V Al V C V Al V C V Al V C V Al V C V Al V C V Al V C V Al V C V", "substrate_atoms": 112, "positions_from_the_learned_potential_A": [[0.02, 9.51, 6.9], [0.02, 5.9, 6.9], [0.72, 2.57, 7.2], [0.86, 7.7, 7.44], [1.36, 4.5, 7.62], [1.37, 0.64, 7.62], [2.43, 9.01, 7.74], [2.42, 6.4, 7.74], [3.3, 1.21, 8.1], [3.3, 3.93, 8.1], [4.07, 5.76, 8.38], [4.07, 9.65, 8.38], [4.64, 2.57, 8.66], [5.16, 7.7, 8.93], [0.37, 0.75, 9.19], [0.37, 4.38, 9.19], [3.91, 9.51, 10.49], [3.91, 5.9, 10.49], [4.57, 2.57, 10.75], [4.96, 7.7, 10.95], [0.09, 4.53, 11.18], [0.09, 0.61, 11.18], [0.92, 9.05, 11.53], [0.92, 6.36, 11.53], [1.83, 1.22, 11.8], [1.83, 3.91, 11.8], [2.66, 5.75, 12.11], [2.66, 9.66, 12.11], [3.27, 2.57, 12.34], [3.65, 7.7, 12.49], [4.33, 0.76, 12.75], [4.33, 4.38, 12.75], [2.53, 9.52, 14.14], [2.53, 5.89, 14.14], [3.21, 2.57, 14.4], [3.6, 7.7, 14.54], [4.2, 4.52, 14.77], [4.2, 0.62, 14.77], [5.03, 9.05, 15.08], [5.03, 6.36, 15.08], [0.46, 1.22, 15.42], [0.46, 3.91, 15.42], [1.29, 5.75, 15.74], [1.29, 9.66, 15.74], [1.89, 2.57, 15.97], [2.28, 7.7, 16.11], [2.96, 0.76, 16.37], [2.96, 4.38, 16.37], [1.16, 9.52, 17.76], [1.16, 5.89, 17.76], [1.84, 2.57, 18.02], [2.23, 7.7, 18.16], [2.83, 4.52, 18.39], [2.83, 0.62, 18.39], [3.66, 9.05, 18.71], [3.66, 6.36, 18.71], [4.56, 1.22, 19.05], [4.56, 3.91, 19.05], [5.39, 5.75, 19.36], [5.39, 9.66, 19.36], [0.52, 2.57, 19.59], [0.91, 7.7, 19.74], [1.59, 0.76, 19.99], [1.59, 4.38, 19.99], [5.26, 9.52, 21.38], [5.26, 5.89, 21.38], [0.47, 2.57, 21.64], [0.86, 7.7, 21.79], [1.46, 4.52, 22.02], [1.46, 0.62, 22.02], [2.29, 9.05, 22.33], [2.29, 6.36, 22.33], [3.19, 1.22, 22.67], [3.19, 3.91, 22.67], [4.02, 5.75, 22.98], [4.02, 9.66, 22.98], [4.63, 2.57, 23.21], [5.01, 7.7, 23.36], [0.22, 0.76, 23.62], [0.22, 4.38, 23.62], [3.89, 9.52, 25.01], [3.89, 5.89, 25.01], [4.58, 2.57, 25.27], [4.96, 7.7, 25.41], [0.09, 4.52, 25.64], [0.09, 0.62, 25.64], [0.93, 9.04, 25.93], [0.92, 6.36, 25.95], [1.81, 1.2, 26.34], [1.81, 3.91, 26.28], [2.68, 5.81, 26.57], [2.66, 9.59, 26.58], [3.24, 2.58, 26.78], [3.68, 7.67, 27.03], [4.31, 0.74, 27.23], [4.26, 4.44, 27.22], [2.51, 9.37, 28.62], [2.53, 5.93, 28.67], [3.26, 2.57, 28.85], [3.56, 7.66, 29.24], [4.03, 4.44, 29.19], [4.07, 0.52, 29.19], [5.06, 8.98, 29.4], [4.86, 6.21, 30.15], [0.16, 1.13, 30.31], [0.45, 3.81, 29.29], [1.19, 5.44, 30.06], [1.26, 9.63, 30.19], [1.64, 2.48, 30.2], [2.5, 7.95, 31.0], [2.8, 0.77, 30.68], [2.71, 4.33, 31.0], [3.98, 5.3, 43.5], [5.35, 6.18, 41.29], [3.98, 7.04, 40.16], [3.98, 5.34, 39.02], [5.35, 6.23, 36.86], [3.98, 5.39, 34.7], [3.96, 7.06, 33.5], [5.3, 6.15, 32.37], [2.61, 2.74, 43.5], [3.98, 3.61, 41.29], [2.61, 4.48, 40.16], [2.61, 2.77, 39.02], [3.98, 3.67, 36.86], [2.63, 2.75, 34.72], [2.62, 4.49, 33.68], [3.9, 3.68, 32.46], [1.24, 5.3, 43.5], [2.61, 6.18, 41.29], [1.24, 7.04, 40.16], [1.24, 5.34, 39.02], [2.61, 6.23, 36.86], [1.22, 5.36, 34.71], [1.22, 6.98, 33.55], [2.57, 6.18, 32.35], [5.35, 2.74, 43.5], [1.24, 3.61, 41.29], [5.35, 4.48, 40.16], [5.35, 2.77, 39.02], [1.24, 3.67, 36.86], [5.34, 2.78, 34.69], [5.33, 4.49, 33.55], [1.31, 3.68, 32.49], [3.98, 0.17, 43.5], [5.35, 1.04, 41.29], [3.98, 1.91, 40.16], [3.98, 0.2, 39.02], [5.35, 1.1, 36.86], [4.01, 0.2, 34.67], [4.0, 1.92, 33.5], [5.43, 1.08, 32.36], [2.61, 7.87, 43.5], [3.98, 8.75, 41.29], [2.61, 9.61, 40.16], [2.61, 7.91, 39.02], [3.98, 8.8, 36.86], [2.62, 7.89, 34.72], [2.64, 9.58, 33.56], [3.95, 8.68, 32.37], [1.24, 0.17, 43.5], [2.61, 1.04, 41.29], [1.24, 1.91, 40.16], [1.24, 0.2, 39.02], [2.61, 1.1, 36.86], [1.23, 0.17, 34.7], [1.24, 1.92, 33.61], [2.58, 1.02, 32.51], [5.35, 7.87, 43.5], [1.24, 8.75, 41.29], [5.35, 9.61, 40.16], [5.35, 7.91, 39.02], [1.24, 8.8, 36.86], [5.33, 7.91, 34.67], [5.35, 9.62, 33.51], [1.29, 8.66, 32.54]], "relaxed_positions_A": [[0.02, 9.51, 6.9], [0.02, 5.9, 6.9], [0.72, 2.57, 7.2], [0.86, 7.7, 7.44], [1.36, 4.5, 7.62], [1.37, 0.64, 7.62], [2.43, 9.01, 7.74], [2.42, 6.4, 7.74], [3.3, 1.21, 8.1], [3.3, 3.93, 8.1], [4.07, 5.76, 8.38], [4.07, 9.65, 8.38], [4.64, 2.57, 8.66], [5.16, 7.7, 8.93], [0.37, 0.75, 9.19], [0.37, 4.38, 9.19], [3.91, 9.51, 10.49], [3.91, 5.9, 10.49], [4.57, 2.57, 10.75], [4.96, 7.7, 10.95], [0.09, 4.53, 11.18], [0.09, 0.61, 11.18], [0.92, 9.05, 11.53], [0.92, 6.36, 11.53], [1.83, 1.22, 11.8], [1.83, 3.91, 11.8], [2.66, 5.75, 12.11], [2.66, 9.66, 12.11], [3.27, 2.57, 12.34], [3.65, 7.7, 12.49], [4.33, 0.76, 12.75], [4.33, 4.38, 12.75], [2.53, 9.52, 14.14], [2.53, 5.89, 14.14], [3.21, 2.57, 14.4], [3.6, 7.7, 14.54], [4.2, 4.52, 14.77], [4.2, 0.62, 14.77], [5.03, 9.05, 15.08], [5.03, 6.36, 15.08], [0.46, 1.22, 15.42], [0.46, 3.91, 15.42], [1.29, 5.75, 15.74], [1.29, 9.66, 15.74], [1.89, 2.57, 15.97], [2.28, 7.7, 16.11], [2.96, 0.76, 16.37], [2.96, 4.38, 16.37], [1.16, 9.52, 17.76], [1.16, 5.89, 17.76], [1.84, 2.57, 18.02], [2.23, 7.7, 18.16], [2.83, 4.52, 18.39], [2.83, 0.62, 18.39], [3.66, 9.05, 18.71], [3.66, 6.36, 18.71], [4.56, 1.22, 19.05], [4.56, 3.91, 19.05], [5.39, 5.75, 19.36], [5.39, 9.66, 19.36], [0.52, 2.57, 19.59], [0.91, 7.7, 19.74], [1.59, 0.76, 19.99], [1.59, 4.38, 19.99], [5.26, 9.52, 21.38], [5.26, 5.89, 21.38], [0.47, 2.57, 21.64], [0.86, 7.7, 21.79], [1.46, 4.52, 22.02], [1.46, 0.62, 22.02], [2.29, 9.05, 22.33], [2.29, 6.36, 22.33], [3.19, 1.22, 22.67], [3.19, 3.91, 22.67], [4.02, 5.75, 22.98], [4.02, 9.66, 22.98], [4.63, 2.57, 23.21], [5.01, 7.7, 23.36], [0.22, 0.76, 23.62], [0.22, 4.38, 23.62], [3.89, 9.52, 25.01], [3.89, 5.89, 25.01], [4.58, 2.57, 25.27], [4.96, 7.7, 25.41], [0.09, 4.52, 25.64], [0.09, 0.62, 25.64], [0.93, 9.04, 25.93], [0.91, 6.36, 25.97], [1.81, 1.2, 26.34], [1.81, 3.91, 26.28], [2.68, 5.82, 26.59], [2.66, 9.59, 26.6], [3.22, 2.58, 26.8], [3.65, 7.67, 26.99], [4.31, 0.74, 27.23], [4.26, 4.44, 27.2], [2.53, 9.39, 28.63], [2.58, 5.93, 28.69], [3.26, 2.6, 28.85], [3.57, 7.68, 29.27], [4.08, 4.46, 29.2], [4.09, 0.52, 29.19], [5.08, 8.99, 29.33], [4.9, 6.23, 30.13], [0.14, 1.11, 30.35], [0.48, 3.83, 29.25], [1.22, 5.44, 30.1], [1.24, 9.61, 30.2], [1.63, 2.49, 30.2], [2.52, 7.94, 31.02], [2.73, 0.79, 30.63], [2.79, 4.33, 31.03], [4.03, 5.3, 43.55], [5.4, 6.18, 41.34], [4.03, 7.04, 40.21], [4.03, 5.34, 39.06], [5.4, 6.23, 36.9], [4.04, 5.35, 34.74], [4.01, 7.03, 33.56], [5.37, 6.13, 32.45], [2.67, 2.73, 43.55], [4.03, 3.61, 41.34], [2.66, 4.47, 40.21], [2.66, 2.77, 39.06], [4.03, 3.67, 36.9], [2.68, 2.73, 34.76], [2.68, 4.45, 33.71], [3.95, 3.64, 32.48], [1.3, 5.3, 43.55], [2.66, 6.18, 41.34], [1.29, 7.04, 40.21], [1.3, 5.34, 39.06], [2.66, 6.23, 36.9], [1.27, 5.32, 34.76], [1.27, 6.96, 33.62], [2.61, 6.14, 32.4], [5.4, 2.73, 43.55], [1.3, 3.61, 41.34], [5.4, 4.47, 40.21], [5.4, 2.77, 39.06], [1.29, 3.67, 36.9], [5.39, 2.76, 34.73], [5.39, 4.47, 33.57], [1.37, 3.64, 32.51], [4.03, 0.17, 43.55], [5.4, 1.04, 41.34], [4.03, 1.91, 40.21], [4.03, 0.2, 39.06], [5.4, 1.1, 36.9], [4.04, 0.19, 34.71], [4.04, 1.88, 33.54], [5.47, 1.02, 32.43], [2.67, 7.87, 43.55], [4.03, 8.75, 41.34], [2.66, 9.61, 40.21], [2.66, 7.91, 39.06], [4.03, 8.8, 36.9], [2.67, 7.87, 34.76], [2.68, 9.57, 33.6], [4.02, 8.65, 32.43], [1.3, 0.17, 43.55], [2.66, 1.04, 41.34], [1.29, 1.91, 40.21], [1.3, 0.2, 39.06], [2.66, 1.1, 36.9], [1.29, 0.17, 34.75], [1.29, 1.9, 33.63], [2.62, 1.0, 32.5], [5.4, 7.87, 43.55], [1.3, 8.75, 41.34], [5.4, 9.61, 40.21], [5.4, 7.91, 39.06], [1.29, 8.8, 36.9], [5.39, 7.89, 34.73], [5.4, 9.6, 33.58], [1.32, 8.63, 32.57]], "largest_force_eV_per_A": 0.051}, "notes_on_the_results": {"warnings": ["The Fermi level has reached r²SCAN's own conduction band, whose carriers hold it back, so the barriers are less sure. The edges are read just behind the relaxed atoms."]}, "run_times": ["structure search with the learned potential PET-MAD and D3 (176 atoms): 341 s on 16 vCPUs (Intel Xeon).", "r²SCAN+rVV10 potentials and edges of a bulk crystal in our DFT code (16 atoms): 6 s on 16 vCPUs (AMD EPYC).", "HSE06 band edges of a bulk crystal in our DFT code (16 atoms): 13 s on 16 vCPUs (AMD EPYC).", "r²SCAN+rVV10 relaxation of a slab in our DFT code, 3 runs (64 to 176 atoms): 37 to 467 s each on 16 vCPUs (AMD EPYC, Intel Xeon).", "r²SCAN+rVV10 single point of a slab in our DFT code (176 atoms): 347 s on 60 vCPUs (Intel Xeon).", "r²SCAN+rVV10 single point of a slab in our DFT code, 2 runs (64 to 112 atoms): 48 to 114 s each on 16 vCPUs (AMD EPYC)."]}